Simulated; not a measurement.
{"material": "P-4m2 CdZnTe₂(001) [zincblende (100)] on Fm-3m MnO(100)", "family": "junctions of semiconductors and insulators", "design": {"substrate": "MnO", "film": "CdZnTe2", "fit": 1}, "method": "One abrupt interface between two stoichiometric slabs in vacuum, at 0 K, with the film strained to the substrate. Indices are on the axes of each space group's standard setting. Each crystal was relaxed beforehand in r²SCAN+rVV10 in VASP. The learned potential PET-MAD ranked its faces and endings, and with D3 chose the arrangement, and but for magnetic metals and some other magnets set the film's thinning and inner displacements and each slab's far face, which DFT holds as they are. r²SCAN+rVV10 in our DFT code (PAW, 480 eV, dipole correction) relaxed up to 6 Å on each side of the interface, and the same atoms of each slab alone, for up to three pairs of endings. The values are those of the pair with the highest work of separation less the cost of its two cuts, which is the potential's less what the bare slabs gain in DFT. Band edges are those of the unstrained bulk crystals in HSE06, plus any spin–orbit shift from r²SCAN in VASP, lined up by the atoms' potentials in each slab's middle, and followed to the interface along any field there.", "check_against_measurements": {"summary": "The valence offsets were compared with published measurements on 103 pairs, whatever face was measured, and the conduction offsets on 40, many of them derived from measured gaps. They were 0.91 and 0.93 eV off (root mean square). Half of the valence offsets were within 0.38 eV, but 19 missed by over 1 eV, and the worst by 3.9 eV. Sorted afterwards, those with a face that is said to be made neutral by a partly filled plane, or with a warning of a field, did no better than predicting no change, and those with a gap of over 6 eV were about 1.2 eV off. The work and the dipole are unchecked. About a fifth of the library was added after this comparison: most of its magnets, ordered alloys and semimetals, every crystal of over 24 atoms, and those with Pr, Nd or a noble gas.", "properties": {"valence offset": {"bar": "missed, with a mean error in a change of 0.92 eV, against a bar of 0.35 and 1.76 for predicting no change", "least_change_taken_as_resolved": "0.95 eV"}, "conduction offset": {"bar": "missed, with a mean error in a change of 0.70 eV, against a bar of 0.35 and 1.42 for predicting no change", "least_change_taken_as_resolved": "0.95 eV"}}}, "warnings": ["HSE06 can miss a magnet's gap by over 1 eV. It makes those of iron(III)'s and chromium(III)'s oxides too wide, and those of manganese(II)'s compounds too narrow.", "Under this face, CdZnTe₂'s ordered cell has planes with unlike shares of Cd and Zn, where a random alloy's are alike. So its bare levels and the values belong to this ordering and ending, and needn't be the alloy's.", "CdZnTe₂ is a small ordered cell, which stands for a crystal whose mixed atoms are usually disordered. Its gap and band edges may differ from a random one's by a few tenths of an eV.", "Nothing tests how far the two crystals would react in time, or whether this interface could be grown. Other faces, endings or oxygen contents can give very different values."], "caution": "Some of these results are doubtful; see the notes after them.", "substrate": {"formula": "MnO", "space_group": "Fm-3m", "lattice_lengths_A": [4.399, 4.399, 4.399], "face": "(100)", "cells_in_the_ending": 1, "outer_planes_before_relaxing": "Mn₂O₂, Mn₂O₂ at 2.2 Å", "on_the_relaxed_bare_face": "each element's outermost atom lies at a depth of 0.0 Å for O and 0.0 Å for Mn", "space_group_note": "The group is that without the spins. The cell was relaxed in a magnetic order of lower symmetry.", "hse06_gap_eV": 3.01, "r2scan_rvv10_gap_without_spin_orbit_coupling_eV": 1.68, "spin_orbit_coupling_included": false, "bare_ionisation_energy_eV": 5.03, "bare_electron_affinity_eV": 2.02}, "film": {"formula": "CdZnTe2", "space_group": "P-4m2", "lattice_lengths_A": [4.431, 4.431, 6.381], "face": "(001)", "cells_in_the_ending": 2, "outer_planes_before_relaxing": "Zn, Te₂ at 1.5 Å", "on_the_relaxed_bare_face": "each element's outermost atom lies at a depth of 0.0 Å for Te, 0.0 Å for Zn and 1.8 Å for Cd", "note": "The lattice lengths are the unstrained crystal's, and the bare levels the strained film's.", "hse06_gap_eV": 1.53, "r2scan_rvv10_gap_without_spin_orbit_coupling_eV": 1.36, "spin_orbit_coupling_included": true, "bare_ionisation_energy_eV": 5.17, "bare_electron_affinity_eV": 3.64}, "fit": "2 cells of CdZnTe₂(001) on 2 of MnO(100), with [110] along [01-1], in 38.7 Å² and 104 atoms; the film is strained by +0.3% and −1.7% in the plane and +0.9% along its normal", "values": {"valence_offset_eV": 0.86, "conduction_offset_eV": -0.62, "work_of_separation_J_per_m2": 0.76, "shortest_distance_across_A": 2.01, "interface_dipole_eV": 1.0, "alignment": "straddling (type I), with the lower conduction edge in CdZnTe₂ and the higher valence edge in CdZnTe₂"}, "standard_errors": {}, "definitions": {"valence_offset_eV": "The film's valence edge less the substrate's.", "conduction_offset_eV": "The film's conduction edge less the substrate's.", "work_of_separation_J_per_m2": "The energy to part the interface into two relaxed slabs, with the film still strained.", "shortest_distance_across_A": "The shortest distance between an atom of the substrate and one of the film.", "interface_dipole_eV": "How far joining raises the film's levels against the substrate's, from where a common vacuum level puts them."}, "search": ["the learned potential PET-MAD, with D3's dispersion, relaxed 32 placings, and has a work of separation of 0.56 J/m² for this one", "MnO ends, before relaxing and in one cell of its face, in Mn₂O₂, Mn₂O₂ at 2.2 Å", "CdZnTe₂(001) is made neutral by a partly filled outer plane, and ends, before relaxing and in 2 cells of its face, in Zn, Te₂ at 1.5 Å", "CdZnTe₂'s indices are on its ordered cell's axes, and its (001) is the (100) face of its parent zincblende", "the potential has no spin, and was given Mg in place of Mn", "in the search, magnetic MnO kept its bulk's structure throughout"], "other_endings": [], "bonding": "shortest distance across 2.01 Å (Zn–O, the film's atom first); contacts within 1.17 times their covalent radii and 0.7 Å of both atoms' shortest: Zn–O 2.6 per nm² at 2.01 Å, Te–Mn 5.2 per nm² at 2.95–2.96 Å", "magnetism": ["bulk MnO is antiferromagnetic, with 4.4 µB on Mn, which came lowest from 3 collinear starts in VASP's r²SCAN before it was relaxed, by 50 meV for each magnetic atom; longer and non-collinear orders weren't tried, and the real crystal's may differ", "in our DFT code's spheres, which differ from VASP's, its magnetic atoms nearest the interface have 4.1 µB on Mn, against 4.1 µB on Mn at the bare face; inside the slab they have 4.2 µB on Mn", "MnO's cells are counted as magnetic ones, and its slab's moments needn't cancel", "with spins started as in the bulk, the joined cell has 0.0 µB, and its parts 0.0"], "moments_of_the_structures_atoms_bohr_magnetons": [4.16, 0.04, -4.16, -0.04, 4.16, -0.01, -4.16, 0.01, 4.16, 0.0, -4.16, -0.0, 4.16, -0.0, -4.16, 0.0, 4.16, -0.0, -4.16, 0.0, 4.15, -0.0, -4.16, -0.0, 4.15, -0.0, -4.16, -0.0, 4.09, 0.02, -4.13, 0.0, 4.09, -0.02, -4.09, 0.04, 4.16, 0.04, -4.16, -0.04, 4.16, -0.01, -4.16, 0.01, 4.16, 0.0, -4.16, -0.0, 4.16, -0.0, -4.16, 0.0, 4.16, -0.0, -4.16, -0.0, 4.16, 0.0, -4.16, 0.0, 4.15, -0.0, -4.15, 0.0, 4.08, 0.0, -4.09, -0.01, 4.11, -0.04, -4.08, 0.04, -0.0, -0.0, -0.0, -0.0, 0.0, -0.0, -0.0, 0.0, 0.0, -0.0, -0.0, -0.0, 0.0, -0.0, 0.0, 0.0, -0.0, -0.0, -0.0, -0.0, 0.0, -0.0, 0.0, 0.0, -0.0, -0.0, -0.0, -0.0, 0.0, -0.0, 0.0, -0.0], "structure": {"cell_A": [[0.0, 6.158, 0.0], [-6.282, 0.0, 0.0], [0.0, 0.0, 57.6]], "symbols": "Mn O Mn O Mn O Mn O Mn O Mn O Mn O Mn O Mn O Mn O Mn O Mn O Mn O Mn O Mn O Mn O Mn O Mn O Mn O Mn O Mn O Mn O Mn O Mn O Mn O Mn O Mn O Mn O Mn O Mn O Mn O Mn O Mn O Mn O Mn O Mn O Zn Te Te Cd Cd Te Te Zn Zn Te Te Cd Cd Te Te Zn Zn Te Te Cd Cd Te Te Zn Zn Te Te Cd Cd Te Te Zn", "substrate_atoms": 72, "positions_from_the_learned_potential_A": [[-3.14, 5.66, 7.08], [-1.57, 1.04, 7.08], [-3.14, 2.58, 7.08], [-1.57, 4.12, 7.08], [-1.57, 1.1, 9.28], [-3.14, 2.64, 9.28], [-1.57, 4.18, 9.28], [-3.14, 5.72, 9.28], [-3.14, 2.7, 11.48], [-1.57, 4.24, 11.48], [-3.14, 5.78, 11.48], [-1.57, 1.16, 11.48], [-1.57, 4.3, 13.68], [-3.14, 5.84, 13.68], [-1.57, 1.23, 13.68], [-3.14, 2.76, 13.68], [-3.14, 5.91, 15.87], [-1.57, 1.29, 15.87], [-3.14, 2.83, 15.87], [-1.57, 4.37, 15.87], [-1.57, 1.35, 18.07], [-3.14, 2.89, 18.07], [-1.57, 4.43, 18.07], [-3.14, 5.97, 18.07], [-3.14, 2.95, 20.27], [-1.57, 4.49, 20.27], [-3.14, 6.03, 20.27], [-1.57, 1.41, 20.27], [-1.57, 4.56, 22.47], [-3.14, 6.1, 22.47], [-1.57, 1.48, 22.47], [-3.14, 3.02, 22.47], [-3.14, -0.0, 24.67], [-1.57, 1.54, 24.67], [-3.14, 3.08, 24.67], [-1.57, 4.62, 24.67], [-6.28, 5.66, 7.08], [-4.71, 1.04, 7.08], [-6.28, 2.58, 7.08], [-4.71, 4.12, 7.08], [-4.71, 1.1, 9.28], [-6.28, 2.64, 9.28], [-4.71, 4.18, 9.28], [-6.28, 5.72, 9.28], [-6.28, 2.7, 11.48], [-4.71, 4.24, 11.48], [-6.28, 5.78, 11.48], [-4.71, 1.16, 11.48], [-4.71, 4.3, 13.68], [-6.28, 5.84, 13.68], [-4.71, 1.23, 13.68], [-6.28, 2.76, 13.68], [-6.28, 5.91, 15.87], [-4.71, 1.29, 15.87], [-6.28, 2.83, 15.87], [-4.71, 4.37, 15.87], [-4.71, 1.35, 18.07], [-6.28, 2.89, 18.07], [-4.71, 4.43, 18.07], [-6.28, 5.97, 18.07], [-6.28, 2.95, 20.27], [-4.71, 4.49, 20.27], [-6.28, 6.03, 20.27], [-4.71, 1.41, 20.27], [-4.71, 4.56, 22.47], [-6.28, 6.1, 22.47], [-4.71, 1.48, 22.47], [-6.28, 3.02, 22.47], [0.0, 0.0, 24.67], [-4.71, 1.54, 24.67], [0.0, 3.08, 24.67], [-4.71, 4.62, 24.67], [-4.72, 4.62, 50.52], [-2.97, 0.17, 50.51], [-0.17, 2.89, 50.52], [-1.58, 4.61, 48.72], [-4.72, 1.53, 48.71], [-3.15, 3.07, 46.96], [-6.28, 6.14, 46.96], [-4.71, 4.61, 45.5], [-1.57, 1.53, 45.5], [-3.14, 6.15, 44.02], [-0.0, 3.07, 44.02], [-1.57, 4.61, 42.28], [-4.71, 1.53, 42.28], [-3.14, 3.07, 40.53], [-0.0, 6.15, 40.53], [-4.71, 4.61, 39.06], [-1.57, 1.53, 39.06], [-3.14, 6.15, 37.58], [-0.0, 3.07, 37.58], [-1.57, 4.61, 35.84], [-4.71, 1.53, 35.84], [-3.14, 3.07, 34.1], [-0.0, 6.15, 34.1], [-4.71, 4.61, 32.62], [-1.57, 1.53, 32.62], [-3.14, 6.15, 31.15], [-6.28, 3.06, 31.15], [-1.56, 4.61, 29.42], [-4.71, 1.53, 29.41], [-3.28, 3.22, 27.66], [-6.13, 6.0, 27.66], [-1.57, 1.53, 26.91]], "relaxed_positions_A": [[-3.14, 5.66, 7.08], [-1.57, 1.04, 7.08], [-3.14, 2.58, 7.08], [-1.57, 4.12, 7.08], [-1.57, 1.1, 9.28], [-3.14, 2.64, 9.28], [-1.57, 4.18, 9.28], [-3.14, 5.72, 9.28], [-3.14, 2.7, 11.48], [-1.57, 4.24, 11.48], [-3.14, 5.78, 11.48], [-1.57, 1.16, 11.48], [-1.57, 4.3, 13.68], [-3.14, 5.84, 13.68], [-1.57, 1.23, 13.68], [-3.14, 2.76, 13.68], [-3.14, 5.91, 15.87], [-1.57, 1.29, 15.87], [-3.14, 2.83, 15.87], [-1.57, 4.37, 15.87], [-1.57, 1.35, 18.07], [-3.14, 2.89, 18.07], [-1.57, 4.43, 18.07], [-3.14, 5.97, 18.07], [-3.14, 2.95, 20.28], [-1.57, 4.49, 20.27], [-3.14, 6.03, 20.27], [-1.57, 1.41, 20.26], [-1.57, 4.56, 22.48], [-3.12, 6.12, 22.48], [-1.57, 1.47, 22.47], [-3.12, 2.99, 22.46], [-3.18, -0.03, 24.62], [-1.57, 1.54, 24.83], [-3.18, 3.14, 24.72], [-1.57, 4.61, 24.61], [-6.28, 5.66, 7.08], [-4.71, 1.04, 7.08], [-6.28, 2.58, 7.08], [-4.71, 4.12, 7.08], [-4.71, 1.1, 9.28], [-6.28, 2.64, 9.28], [-4.71, 4.18, 9.28], [-6.28, 5.72, 9.28], [-6.28, 2.7, 11.48], [-4.71, 4.24, 11.48], [-6.28, 5.78, 11.48], [-4.71, 1.16, 11.48], [-4.71, 4.3, 13.68], [-6.28, 5.84, 13.68], [-4.71, 1.23, 13.68], [-6.28, 2.76, 13.68], [-6.28, 5.91, 15.87], [-4.71, 1.29, 15.87], [-6.28, 2.83, 15.87], [-4.71, 4.37, 15.87], [-4.71, 1.35, 18.07], [-6.28, 2.89, 18.07], [-4.71, 4.43, 18.07], [-6.28, 5.97, 18.07], [-6.29, 2.95, 20.27], [-4.71, 4.49, 20.28], [-6.28, 6.04, 20.28], [-4.71, 1.41, 20.27], [-4.71, 4.56, 22.44], [-6.3, 6.11, 22.47], [-4.71, 1.48, 22.48], [-6.3, 3.0, 22.48], [0.05, -0.04, 24.71], [-4.71, 1.53, 24.61], [0.03, 3.13, 24.63], [-4.71, 4.61, 24.55], [-4.72, 4.62, 50.52], [-2.97, 0.18, 50.51], [-0.17, 2.9, 50.52], [-1.58, 4.61, 48.73], [-4.72, 1.53, 48.71], [-3.15, 3.08, 46.96], [-6.28, 6.14, 46.96], [-4.71, 4.61, 45.5], [-1.57, 1.53, 45.5], [-3.14, 6.15, 44.02], [-0.0, 3.07, 44.02], [-1.57, 4.61, 42.28], [-4.71, 1.53, 42.28], [-3.14, 3.07, 40.54], [-0.0, 6.15, 40.54], [-4.71, 4.61, 39.06], [-1.57, 1.53, 39.06], [-3.14, 6.15, 37.58], [-0.0, 3.07, 37.58], [-1.57, 4.61, 35.84], [-4.71, 1.53, 35.84], [-3.14, 3.07, 34.1], [-0.0, 6.15, 34.1], [-4.71, 4.61, 32.62], [-1.57, 1.53, 32.62], [-3.14, 6.15, 31.15], [-6.29, 3.06, 31.15], [-1.57, 4.61, 29.42], [-4.72, 1.53, 29.41], [-3.28, 3.21, 27.67], [-6.15, 6.0, 27.66], [-1.57, 1.53, 26.84]], "largest_force_eV_per_A": 0.046}, "notes_on_the_results": {"known_limit": "Our DFT code often warns that a k-mesh, which is shifted off Γ, lacks the crystal's symmetry. For 107 bulk crystals with that warning, the HSE06 gaps were within 0.1 eV of VASP's. Its effect on the slabs is untested. ", "warnings": ["CdZnTe₂'s bare levels, and so the dipole, are those of its partly filled plane, and may be far from a real surface's. So may the line-up, where the crystals hardly bond.", "Alone, the slab of CdZnTe₂ has rearranged, moving an atom of Zn by 1.4 Å. Its bare levels are that slab's, and the work is measured against it."]}, "run_times": ["structure search with the learned potential PET-MAD and D3 (104 atoms): 144 s on 16 vCPUs (AMD EPYC).", "r²SCAN+rVV10 potentials and edges of a bulk crystal in our DFT code, 2 runs (4 atoms): 5 s each on 16 vCPUs (AMD EPYC).", "HSE06 band edges of a bulk crystal in our DFT code, 2 runs (4 atoms): 8 to 9 s each on 16 vCPUs (AMD EPYC).", "r²SCAN+rVV10 relaxation of a slab in our DFT code, 3 runs (32 to 104 atoms): 41 to 2,896 s each on 16 vCPUs (AMD EPYC, Intel Xeon).", "r²SCAN+rVV10 single point of a slab in our DFT code, 3 runs (32 to 104 atoms): 37 to 346 s each on 16 vCPUs (AMD EPYC, Intel Xeon)."]}